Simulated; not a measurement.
{"material": "P2/c YTaO₄(010) on P4₂/mnm MgF₂(100)", "family": "junctions of semiconductors and insulators", "design": {"substrate": "MgF2", "film": "YTaO4", "fit": 1}, "method": "One abrupt interface between two stoichiometric slabs in vacuum, at 0 K, with the film strained to the substrate. Indices are on the axes of each space group's standard setting. Each crystal was relaxed beforehand in r²SCAN+rVV10 in VASP. The learned potential PET-MAD ranked its faces and endings, and with D3 chose the arrangement, and but for magnetic metals and some other magnets set the film's thinning and inner displacements and each slab's far face, which DFT holds as they are. r²SCAN+rVV10 in our DFT code (PAW, 480 eV, dipole correction) relaxed up to 6 Å on each side of the interface, and the same atoms of each slab alone, for up to three pairs of endings. The values are those of the pair with the highest work of separation less the cost of its two cuts, which is the potential's less what the bare slabs gain in DFT. Band edges are those of the unstrained bulk crystals in HSE06, plus any spin–orbit shift from r²SCAN in VASP, lined up by the atoms' potentials in each slab's middle, and followed to the interface along any field there.", "check_against_measurements": {"summary": "The valence offsets were compared with published measurements on 103 pairs, whatever face was measured, and the conduction offsets on 40, many of them derived from measured gaps. They were 0.91 and 0.93 eV off (root mean square). Half of the valence offsets were within 0.38 eV, but 19 missed by over 1 eV, and the worst by 3.9 eV. Sorted afterwards, those with a face that is said to be made neutral by a partly filled plane, or with a warning of a field, did no better than predicting no change, and those with a gap of over 6 eV were about 1.2 eV off. The work and the dipole are unchecked. About a fifth of the library was added after this comparison: most of its magnets, ordered alloys and semimetals, every crystal of over 24 atoms, and those with Pr, Nd or a noble gas.", "properties": {"valence offset": {"bar": "missed, with a mean error in a change of 0.92 eV, against a bar of 0.35 and 1.76 for predicting no change", "least_change_taken_as_resolved": "0.95 eV"}, "conduction offset": {"bar": "missed, with a mean error in a change of 0.70 eV, against a bar of 0.35 and 1.42 for predicting no change", "least_change_taken_as_resolved": "0.95 eV"}}}, "warnings": ["Nothing tests how far the two crystals would react in time, or whether this interface could be grown. Other faces, endings or oxygen contents can give very different values."], "caution": "Some of these results are doubtful; see the notes after them.", "substrate": {"formula": "MgF2", "space_group": "P4_2/mnm", "lattice_lengths_A": [4.586, 4.586, 3.027], "face": "(100)", "cells_in_the_ending": 1, "outer_planes_before_relaxing": "F, Mg at 0.9 Å, F at 1.8 Å, F at 2.3 Å", "on_the_relaxed_bare_face": "each element's outermost atom lies at a depth of 0.0 Å for F and 1.0 Å for Mg", "hse06_gap_eV": 9.63, "r2scan_rvv10_gap_without_spin_orbit_coupling_eV": 8.14, "spin_orbit_coupling_included": false, "bare_ionisation_energy_eV": 11.62, "bare_electron_affinity_eV": 1.99}, "film": {"formula": "YTaO4", "space_group": "P2/c", "lattice_lengths_A": [5.108, 5.432, 5.293], "face": "(010)", "cells_in_the_ending": 1, "outer_planes_before_relaxing": "O₂, Y at 0.8 Å, Ta at 1.2 Å, O₂ at 1.9 Å", "on_the_relaxed_bare_face": "each element's outermost atom lies at a depth of 0.0 Å for O, 0.9 Å for Y and 1.1 Å for Ta", "note": "The lattice lengths are the unstrained crystal's, and the bare levels the strained film's.", "hse06_gap_eV": 5.63, "r2scan_rvv10_gap_without_spin_orbit_coupling_eV": 4.56, "spin_orbit_coupling_included": true, "bare_ionisation_energy_eV": 8.65, "bare_electron_affinity_eV": 3.01}, "fit": "2 cells of YTaO₄(010) on 4 of MgF₂(100), with [001] along [01-1], in 55.5 Å² and 192 atoms; the film is strained by +3.8% and −0.4% in the plane and −1.1% along its normal", "values": {"valence_offset_eV": 2.25, "conduction_offset_eV": -1.75, "work_of_separation_J_per_m2": 1.43, "shortest_distance_across_A": 2.08, "interface_dipole_eV": -0.73, "alignment": "straddling (type I), with the lower conduction edge in YTaO₄ and the higher valence edge in YTaO₄"}, "standard_errors": {}, "definitions": {"valence_offset_eV": "The film's valence edge less the substrate's.", "conduction_offset_eV": "The film's conduction edge less the substrate's.", "work_of_separation_J_per_m2": "The energy to part the interface into two relaxed slabs, with the film still strained.", "shortest_distance_across_A": "The shortest distance between an atom of the substrate and one of the film.", "interface_dipole_eV": "How far joining raises the film's levels against the substrate's, from where a common vacuum level puts them."}, "search": ["the learned potential PET-MAD, with D3's dispersion, relaxed 32 placings, and has a work of separation of 1.43 J/m² for this one", "MgF₂ ends, before relaxing and in one cell of its face, in F, Mg at 0.9 Å, F at 1.8 Å, F at 2.3 Å", "YTaO₄ ends, before relaxing and in one cell of its face, in O₂, Y at 0.8 Å, Ta at 1.2 Å, O₂ at 1.9 Å"], "other_endings": [], "bonding": "shortest distance across 2.08 Å (O–Mg, the film's atom first); contacts within 1.17 times their covalent radii and 0.7 Å of both atoms' shortest: O–Mg 10.8 per nm² at 2.08–2.29 Å, Y–F 7.2 per nm² at 2.13–2.26 Å", "structure": {"cell_A": [[3.027, 4.586, 0.0], [-9.08, 4.586, 0.0], [0.0, 0.0, 53.76]], "symbols": "F Mg F F Mg F F Mg F F Mg F F Mg F F Mg F F Mg F F Mg F F Mg F F Mg F F Mg F F Mg F F Mg F F Mg F F Mg F F Mg F F Mg F F Mg F F Mg F F Mg F F Mg F F Mg F F Mg F F Mg F F Mg F F Mg F F Mg F F Mg F F Mg F F Mg F F Mg F F Mg F O O Y Ta O O O O Ta Y O O O O Y Ta O O O O Ta Y O O O O Y Ta O O O O Ta Y O O O O Y Ta O O O O Ta Y O O O O Y Ta O O O O Ta Y O O O O Y Ta O O O O Ta Y O O O O Y Ta O O O O Ta Y O O O O Y Ta O O O O Ta Y O O", "substrate_atoms": 96, "positions_from_the_learned_potential_A": [[-6.05, 6.22, 7.2], [-4.54, 6.82, 8.18], [-6.05, 7.89, 9.03], [-4.54, 5.54, 9.64], [-6.05, 4.59, 10.52], [-4.54, 8.25, 11.41], [-6.05, 5.96, 11.93], [-4.54, 6.88, 12.83], [-6.05, 7.78, 13.73], [-4.54, 5.49, 14.22], [-6.05, 4.59, 15.12], [-4.54, 8.27, 16.02], [-6.05, 5.97, 16.51], [-4.54, 6.88, 17.41], [-6.05, 7.78, 18.32], [-4.54, 5.49, 18.8], [-6.05, 4.59, 19.71], [-4.54, 8.28, 20.62], [-6.08, 6.0, 21.07], [-4.56, 6.89, 21.96], [-6.08, 7.67, 23.02], [-4.57, 5.42, 23.21], [-6.02, 4.57, 24.27], [-5.93, 6.16, 25.37], [-3.03, 6.22, 7.2], [-1.51, 6.82, 8.18], [-6.05, 3.31, 9.03], [-1.51, 5.54, 9.64], [-3.03, 4.59, 10.52], [-4.54, 3.66, 11.41], [-3.03, 5.96, 11.93], [-1.51, 6.88, 12.83], [-6.05, 3.2, 13.73], [-1.51, 5.49, 14.22], [-3.03, 4.59, 15.12], [-4.54, 3.68, 16.02], [-3.03, 5.97, 16.51], [-1.51, 6.88, 17.41], [-6.05, 3.2, 18.32], [-1.51, 5.49, 18.8], [-3.03, 4.59, 19.71], [-4.55, 3.71, 20.61], [-3.01, 6.0, 21.07], [-4.51, 2.33, 21.98], [-6.08, 3.11, 22.96], [-1.44, 5.56, 23.36], [-3.03, 4.76, 24.12], [-4.45, 3.7, 25.13], [-0.0, 1.64, 7.2], [-7.57, 6.82, 8.18], [-0.0, 3.31, 9.03], [-7.57, 5.54, 9.64], [-0.0, 0.0, 10.52], [1.51, 3.66, 11.41], [0.0, 1.37, 11.93], [1.51, 2.29, 12.83], [0.0, 3.2, 13.73], [-7.57, 5.49, 14.22], [0.0, 0.0, 15.12], [1.51, 3.68, 16.02], [-0.0, 1.39, 16.51], [1.51, 2.29, 17.41], [0.0, 3.2, 18.32], [-7.57, 5.49, 18.8], [0.0, 0.0, 19.71], [1.52, 3.67, 20.65], [-0.01, 1.38, 21.1], [-7.59, 6.83, 22.06], [0.01, 3.15, 23.01], [-7.61, 5.3, 23.37], [-6.08, 9.0, 24.46], [-0.03, 1.44, 25.48], [-3.03, 1.64, 7.2], [-1.51, 2.24, 8.18], [-3.03, 3.31, 9.03], [-1.51, 0.95, 9.64], [-0.0, 4.59, 10.52], [-1.51, 3.66, 11.41], [0.0, 5.96, 11.93], [-1.51, 2.29, 12.83], [-3.03, 3.2, 13.73], [-1.51, 0.9, 14.22], [0.0, 4.59, 15.12], [-1.51, 3.68, 16.02], [-0.0, 5.97, 16.51], [-1.51, 2.29, 17.41], [-3.03, 3.2, 18.32], [-1.51, 0.9, 18.8], [0.0, 4.59, 19.71], [-1.5, 3.68, 20.63], [0.01, 5.99, 21.08], [-1.49, 2.25, 22.06], [-2.99, 3.24, 22.88], [-1.51, 0.76, 23.4], [-0.01, 4.64, 24.37], [-1.62, 3.82, 25.17], [-1.07, 4.02, 46.56], [-0.36, 1.14, 46.56], [-6.02, 8.31, 45.6], [-0.72, 2.58, 45.48], [-2.51, 2.08, 44.74], [1.07, 3.07, 44.74], [-0.47, 0.81, 43.93], [-0.96, 4.35, 43.93], [0.8, 4.87, 43.25], [-7.53, 6.02, 42.9], [1.45, 3.59, 42.07], [-2.89, 1.56, 42.07], [-1.41, 3.82, 41.19], [-0.02, 1.33, 41.19], [-6.01, 8.31, 40.37], [-0.72, 2.58, 39.97], [-2.5, 2.02, 39.27], [1.06, 3.14, 39.27], [-0.45, 0.84, 38.61], [-0.98, 4.32, 38.61], [0.8, 4.87, 37.9], [-7.53, 6.02, 37.51], [1.49, 3.63, 36.69], [-2.92, 1.53, 36.69], [-1.41, 3.82, 35.82], [-0.02, 1.33, 35.82], [-6.01, 8.31, 35.0], [-0.72, 2.58, 34.6], [-2.5, 2.02, 33.9], [1.06, 3.14, 33.9], [-0.45, 0.84, 33.24], [-0.98, 4.32, 33.24], [0.8, 4.87, 32.53], [-7.53, 6.02, 32.14], [1.49, 3.63, 31.32], [-2.92, 1.53, 31.32], [-1.41, 3.82, 30.47], [-0.02, 1.35, 30.49], [-5.98, 8.33, 29.64], [-0.71, 2.57, 29.27], [-2.5, 2.05, 28.56], [1.06, 3.09, 28.52], [-0.47, 0.8, 27.99], [-0.97, 4.31, 27.91], [0.8, 4.89, 27.22], [-7.49, 6.11, 26.86], [1.41, 3.76, 25.82], [0.11, 6.06, 25.98], [-5.61, 6.31, 46.56], [-4.9, 3.44, 46.56], [-1.48, 6.02, 45.6], [-5.26, 4.87, 45.48], [-7.05, 4.38, 44.74], [-3.47, 5.37, 44.74], [-5.01, 3.1, 43.93], [-5.5, 6.64, 43.93], [-3.74, 7.16, 43.25], [-2.99, 3.73, 42.9], [-3.09, 5.89, 42.07], [-7.43, 3.86, 42.07], [-5.95, 6.12, 41.19], [-4.56, 3.63, 41.19], [-1.47, 6.02, 40.37], [-5.26, 4.87, 39.97], [-7.04, 4.32, 39.27], [-3.48, 5.43, 39.27], [-4.99, 3.14, 38.61], [-5.52, 6.61, 38.61], [-3.74, 7.17, 37.9], [-2.99, 3.73, 37.51], [-3.05, 5.92, 36.69], [-7.46, 3.82, 36.69], [-5.95, 6.12, 35.82], [-4.56, 3.63, 35.82], [-1.47, 6.02, 35.0], [-5.26, 4.87, 34.6], [-7.04, 4.32, 33.9], [-3.48, 5.43, 33.9], [-4.99, 3.14, 33.24], [-5.52, 6.61, 33.24], [-3.74, 7.17, 32.53], [-2.99, 3.73, 32.14], [-3.05, 5.92, 31.32], [-7.46, 3.82, 31.32], [-5.92, 6.13, 30.46], [-4.61, 3.6, 30.44], [-1.52, 6.0, 29.63], [-5.27, 4.88, 29.25], [-7.0, 4.44, 28.47], [-3.52, 5.33, 28.51], [-5.06, 3.03, 27.84], [-5.46, 6.75, 27.91], [-3.77, 7.16, 27.01], [-3.03, 3.63, 26.9], [-3.21, 5.82, 25.9], [-7.32, 3.89, 25.76]], "relaxed_positions_A": [[-6.05, 6.22, 7.2], [-4.54, 6.82, 8.18], [-6.05, 7.89, 9.03], [-4.54, 5.54, 9.64], [-6.05, 4.59, 10.52], [-4.54, 8.25, 11.41], [-6.05, 5.96, 11.93], [-4.54, 6.88, 12.83], [-6.05, 7.78, 13.73], [-4.54, 5.49, 14.22], [-6.05, 4.59, 15.12], [-4.54, 8.27, 16.02], [-6.05, 5.97, 16.51], [-4.54, 6.88, 17.41], [-6.05, 7.78, 18.32], [-4.54, 5.49, 18.8], [-6.05, 4.59, 19.71], [-4.54, 8.29, 20.63], [-6.08, 6.0, 21.07], [-4.57, 6.89, 21.96], [-6.08, 7.66, 23.03], [-4.58, 5.41, 23.21], [-6.02, 4.57, 24.27], [-5.95, 6.17, 25.37], [-3.03, 6.22, 7.2], [-1.51, 6.82, 8.18], [-6.05, 3.31, 9.03], [-1.51, 5.54, 9.64], [-3.03, 4.59, 10.52], [-4.54, 3.66, 11.41], [-3.03, 5.96, 11.93], [-1.51, 6.88, 12.83], [-6.05, 3.2, 13.73], [-1.51, 5.49, 14.22], [-3.03, 4.59, 15.12], [-4.54, 3.68, 16.02], [-3.03, 5.97, 16.51], [-1.51, 6.88, 17.41], [-6.05, 3.2, 18.32], [-1.51, 5.49, 18.8], [-3.03, 4.59, 19.71], [-4.55, 3.71, 20.62], [-3.01, 6.0, 21.07], [-4.51, 2.33, 21.98], [-6.08, 3.1, 22.98], [-1.43, 5.56, 23.37], [-3.02, 4.77, 24.12], [-4.44, 3.71, 25.13], [-0.0, 1.64, 7.2], [-7.57, 6.82, 8.18], [-0.0, 3.31, 9.03], [-7.57, 5.54, 9.64], [-0.0, 0.0, 10.52], [1.51, 3.66, 11.41], [0.0, 1.37, 11.93], [1.51, 2.29, 12.83], [0.0, 3.2, 13.73], [-7.57, 5.49, 14.22], [0.0, 0.0, 15.12], [1.51, 3.68, 16.02], [0.0, 1.39, 16.51], [1.51, 2.29, 17.41], [0.0, 3.2, 18.32], [-7.57, 5.49, 18.8], [0.0, 0.0, 19.71], [1.52, 3.67, 20.65], [-0.01, 1.38, 21.11], [-7.59, 6.82, 22.06], [0.01, 3.15, 23.02], [-7.61, 5.29, 23.36], [-6.08, 9.0, 24.46], [-0.01, 1.45, 25.46], [-3.03, 1.64, 7.2], [-1.51, 2.24, 8.18], [-3.03, 3.31, 9.03], [-1.51, 0.95, 9.64], [-0.0, 4.59, 10.52], [-1.51, 3.66, 11.41], [0.0, 5.96, 11.93], [-1.51, 2.29, 12.83], [-3.03, 3.2, 13.73], [-1.51, 0.9, 14.22], [0.0, 4.59, 15.12], [-1.51, 3.68, 16.02], [0.0, 5.97, 16.51], [-1.51, 2.29, 17.41], [-3.03, 3.2, 18.32], [-1.51, 0.9, 18.8], [0.0, 4.59, 19.71], [-1.5, 3.68, 20.64], [0.02, 5.99, 21.09], [-1.5, 2.25, 22.06], [-2.99, 3.24, 22.88], [-1.51, 0.76, 23.42], [-0.01, 4.63, 24.37], [-1.63, 3.82, 25.18], [-1.07, 4.02, 46.57], [-0.37, 1.14, 46.57], [-6.02, 8.31, 45.61], [-0.72, 2.58, 45.48], [-2.51, 2.08, 44.74], [1.07, 3.08, 44.74], [-0.48, 0.81, 43.93], [-0.97, 4.35, 43.93], [0.79, 4.87, 43.25], [-7.53, 6.02, 42.91], [1.45, 3.6, 42.07], [-2.89, 1.56, 42.07], [-1.41, 3.83, 41.19], [-0.03, 1.34, 41.19], [-6.02, 8.31, 40.38], [-0.72, 2.58, 39.98], [-2.5, 2.03, 39.27], [1.06, 3.14, 39.27], [-0.46, 0.85, 38.61], [-0.98, 4.32, 38.62], [0.79, 4.88, 37.91], [-7.53, 6.02, 37.51], [1.49, 3.63, 36.7], [-2.92, 1.53, 36.7], [-1.41, 3.83, 35.82], [-0.03, 1.34, 35.82], [-6.02, 8.31, 35.01], [-0.72, 2.58, 34.61], [-2.5, 2.03, 33.9], [1.06, 3.14, 33.9], [-0.46, 0.85, 33.24], [-0.98, 4.32, 33.24], [0.79, 4.88, 32.54], [-7.53, 6.02, 32.14], [1.49, 3.63, 31.33], [-2.92, 1.53, 31.32], [-1.41, 3.82, 30.47], [-0.02, 1.35, 30.5], [-5.98, 8.33, 29.64], [-0.71, 2.57, 29.27], [-2.51, 2.05, 28.57], [1.07, 3.1, 28.53], [-0.46, 0.81, 27.99], [-0.98, 4.3, 27.91], [0.8, 4.9, 27.23], [-7.5, 6.12, 26.87], [1.41, 3.77, 25.83], [0.11, 6.06, 25.99], [-5.61, 6.31, 46.57], [-4.91, 3.44, 46.57], [-1.48, 6.02, 45.61], [-5.26, 4.87, 45.48], [-7.05, 4.38, 44.74], [-3.47, 5.37, 44.74], [-5.02, 3.1, 43.93], [-5.51, 6.65, 43.93], [-3.75, 7.17, 43.25], [-2.99, 3.73, 42.91], [-3.09, 5.89, 42.07], [-7.43, 3.86, 42.07], [-5.95, 6.12, 41.19], [-4.57, 3.63, 41.19], [-1.48, 6.02, 40.38], [-5.26, 4.87, 39.98], [-7.04, 4.32, 39.27], [-3.48, 5.43, 39.27], [-5.0, 3.14, 38.61], [-5.52, 6.61, 38.62], [-3.75, 7.17, 37.91], [-2.99, 3.73, 37.51], [-3.05, 5.92, 36.7], [-7.46, 3.83, 36.7], [-5.95, 6.12, 35.82], [-4.57, 3.63, 35.82], [-1.48, 6.02, 35.01], [-5.26, 4.87, 34.61], [-7.04, 4.32, 33.9], [-3.48, 5.43, 33.9], [-5.0, 3.14, 33.24], [-5.52, 6.61, 33.24], [-3.75, 7.17, 32.54], [-2.99, 3.73, 32.14], [-3.05, 5.92, 31.33], [-7.46, 3.83, 31.32], [-5.91, 6.13, 30.47], [-4.61, 3.6, 30.45], [-1.52, 6.0, 29.63], [-5.27, 4.88, 29.26], [-7.01, 4.44, 28.48], [-3.51, 5.33, 28.52], [-5.06, 3.04, 27.85], [-5.46, 6.75, 27.92], [-3.77, 7.15, 27.02], [-3.03, 3.63, 26.9], [-3.21, 5.82, 25.9], [-7.31, 3.9, 25.78]], "largest_force_eV_per_A": 0.046}, "notes_on_the_results": {"warnings": ["In the slab of YTaO₄, the elements' potentials have shifted from the bulk's by amounts that differ by 0.27 eV, and their mean places its edges.", "The joined cell has rearranged, moving an atom of F in MgF₂ by 3.0 Å, and another search could end elsewhere.", "The crystals have begun to react or mix, and the values include that. These atoms have lost at least half of their shortest bonds to their own crystal, and are bonded to the other: 2 F of MgF₂ (from Mg to Y)."]}, "run_times": ["structure search with the learned potential PET-MAD and D3 (192 atoms): 650 s on 16 vCPUs (AMD EPYC).", "r²SCAN+rVV10 potentials and edges of a bulk crystal in our DFT code, 2 runs (6 to 12 atoms): 3 to 4 s each on 16 vCPUs (AMD EPYC).", "HSE06 band edges of a bulk crystal in our DFT code, 2 runs (6 to 12 atoms): 5 to 12 s each on 16 vCPUs (AMD EPYC, Intel Xeon).", "r²SCAN+rVV10 relaxation of a slab in our DFT code, 3 runs (96 to 192 atoms): 87 to 467 s each on 16 vCPUs (Intel Xeon).", "r²SCAN+rVV10 single point of a slab in our DFT code, 3 runs (96 to 192 atoms): 47 to 223 s each on 16 vCPUs (Intel Xeon)."]}